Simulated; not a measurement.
{"material": "Fm-3m LiBr(110) on C2/c Nb₂O₅(100)", "family": "junctions of semiconductors and insulators", "design": {"substrate": "Nb2O5", "film": "LiBr", "fit": 1}, "method": "One abrupt interface between two stoichiometric slabs in vacuum, at 0 K, with the film strained to the substrate. Indices are on the axes of each space group's standard setting. Each crystal was relaxed beforehand in r²SCAN+rVV10 in VASP. The learned potential PET-MAD ranked its faces and endings, and with D3 chose the arrangement, and but for magnetic metals and some other magnets set the film's thinning and inner displacements and each slab's far face, which DFT holds as they are. r²SCAN+rVV10 in our DFT code (PAW, 480 eV, dipole correction) relaxed up to 6 Å on each side of the interface, and the same atoms of each slab alone, for up to three pairs of endings. The values are those of the pair with the highest work of separation less the cost of its two cuts, which is the potential's less what the bare slabs gain in DFT. Band edges are those of the unstrained bulk crystals in HSE06, plus any spin–orbit shift from r²SCAN in VASP, lined up by the atoms' potentials in each slab's middle, and followed to the interface along any field there.", "check_against_measurements": {"summary": "The valence offsets were compared with published measurements on 103 pairs, whatever face was measured, and the conduction offsets on 40, many of them derived from measured gaps. They were 0.91 and 0.93 eV off (root mean square). Half of the valence offsets were within 0.38 eV, but 19 missed by over 1 eV, and the worst by 3.9 eV. Sorted afterwards, those with a face that is said to be made neutral by a partly filled plane, or with a warning of a field, did no better than predicting no change, and those with a gap of over 6 eV were about 1.2 eV off. The work and the dipole are unchecked. About a fifth of the library was added after this comparison: most of its magnets, ordered alloys and semimetals, every crystal of over 24 atoms, and those with Pr, Nd or a noble gas.", "properties": {"valence offset": {"bar": "missed, with a mean error in a change of 0.92 eV, against a bar of 0.35 and 1.76 for predicting no change", "least_change_taken_as_resolved": "0.95 eV"}, "conduction offset": {"bar": "missed, with a mean error in a change of 0.70 eV, against a bar of 0.35 and 1.42 for predicting no change", "least_change_taken_as_resolved": "0.95 eV"}}}, "known_limit": "Our DFT code often warns that a k-mesh, which is shifted off Γ, lacks the crystal's symmetry. For 107 bulk crystals with that warning, the HSE06 gaps were within 0.1 eV of VASP's. Its effect on the slabs is untested.", "warnings": ["Nothing tests how far the two crystals would react in time, or whether this interface could be grown. Other faces, endings or oxygen contents can give very different values."], "caution": "Some of these results are doubtful; see the notes after them.", "substrate": {"formula": "Nb2O5", "space_group": "C2/c", "lattice_lengths_A": [12.77, 4.868, 5.545], "face": "(100)", "cells_in_the_ending": 1, "outer_planes_before_relaxing": "O₂, Nb₂ at 0.8 Å, O₂ at 1.2 Å, O₂ at 2.5 Å", "on_the_relaxed_bare_face": "each element's outermost atom lies at a depth of 0.0 Å for O and 0.9 Å for Nb", "hse06_gap_eV": 4.11, "r2scan_rvv10_gap_without_spin_orbit_coupling_eV": 3.09, "spin_orbit_coupling_included": true, "bare_ionisation_energy_eV": 8.76, "bare_electron_affinity_eV": 4.65}, "film": {"formula": "LiBr", "space_group": "Fm-3m", "lattice_lengths_A": [5.442, 5.442, 5.442], "face": "(110)", "cells_in_the_ending": 1, "outer_planes_before_relaxing": "LiBr, LiBr at 1.9 Å", "on_the_relaxed_bare_face": "each element's outermost atom lies at a depth of 0.0 Å for Br and 0.4 Å for Li", "note": "The lattice lengths are the unstrained crystal's, and the bare levels the strained film's.", "hse06_gap_eV": 6.13, "r2scan_rvv10_gap_without_spin_orbit_coupling_eV": 5.91, "spin_orbit_coupling_included": true, "bare_ionisation_energy_eV": 7.33, "bare_electron_affinity_eV": 1.2}, "fit": "5 cells of LiBr(110) on 4 of Nb₂O₅(100), with [001] along [001], in 108.0 Å² and 268 atoms; the film is strained by +1.9% and +1.2% in the plane and −0.7% along its normal", "values": {"valence_offset_eV": 2.02, "conduction_offset_eV": 4.04, "work_of_separation_J_per_m2": 0.51, "shortest_distance_across_A": 1.91, "interface_dipole_eV": 0.59, "alignment": "staggered (type II), with the lower conduction edge in Nb₂O₅ and the higher valence edge in LiBr"}, "standard_errors": {}, "definitions": {"valence_offset_eV": "The film's valence edge less the substrate's.", "conduction_offset_eV": "The film's conduction edge less the substrate's.", "work_of_separation_J_per_m2": "The energy to part the interface into two relaxed slabs, with the film still strained.", "shortest_distance_across_A": "The shortest distance between an atom of the substrate and one of the film.", "interface_dipole_eV": "How far joining raises the film's levels against the substrate's, from where a common vacuum level puts them."}, "search": ["the learned potential PET-MAD, with D3's dispersion, relaxed 32 placings, and has a work of separation of 0.53 J/m² for this one", "Nb₂O₅ ends, before relaxing and in one cell of its face, in O₂, Nb₂ at 0.8 Å, O₂ at 1.2 Å, O₂ at 2.5 Å", "LiBr ends, before relaxing and in one cell of its face, in LiBr, LiBr at 1.9 Å"], "other_endings": [], "bonding": "shortest distance across 1.91 Å (Li–O, the film's atom first); contacts within 1.17 times their covalent radii and 0.7 Å of both atoms' shortest: Li–O 6.5 per nm² at 1.91–2.09 Å, Br–Nb 3.7 per nm² at 2.72–2.89 Å", "structure": {"cell_A": [[0.0, 5.545, 0.0], [-19.472, 0.0, 0.0], [0.0, 0.0, 50.4]], "symbols": "O O Nb Nb O O O O O O Nb Nb O O O O Nb Nb O O O O O O Nb Nb O O O O Nb Nb O O O O O O Nb Nb O O O O Nb Nb O O O O O O Nb Nb O O O O Nb Nb O O O O O O Nb Nb O O O O Nb Nb O O O O O O Nb Nb O O O O Nb Nb O O O O O O Nb Nb O O O O Nb Nb O O O O O O Nb Nb O O O O Nb Nb O O O O O O Nb Nb O O O O Nb Nb O O O O O O Nb Nb O O O O Nb Nb O O O O O O Nb Nb O O O O Nb Nb O O O O O O Nb Nb O O Li Br Li Br Li Br Li Br Li Br Li Br Li Br Li Br Li Br Li Br Li Br Li Br Li Br Li Br Li Br Li Br Li Br Li Br Li Br Li Br Li Br Li Br Li Br Li Br Li Br Li Br Li Br Li Br Li Br Li Br Li Br Li Br Li Br Li Br Li Br Li Br Li Br Li Br Li Br Li Br Li Br Li Br Li Br Li Br Li Br Li Br Li Br Li Br Li Br Li Br", "substrate_atoms": 168, "positions_from_the_learned_potential_A": [[-14.46, 5.12, 6.82], [-9.88, 2.35, 6.82], [-13.53, 3.54, 7.62], [-10.82, 0.77, 7.62], [-12.27, 2.12, 7.61], [-12.07, 4.9, 7.6], [-10.25, 0.87, 9.41], [-14.09, 3.64, 9.41], [-11.89, 2.78, 10.75], [-12.45, 0.01, 10.75], [-10.92, 1.32, 11.15], [-13.42, 4.09, 11.15], [-10.09, 4.97, 11.96], [-14.25, 2.2, 11.96], [-11.82, 1.14, 13.05], [-12.52, 3.91, 13.05], [-11.0, 4.81, 13.86], [-13.35, 2.03, 13.86], [-10.01, 3.34, 14.25], [-14.33, 0.57, 14.25], [-12.66, 2.5, 15.59], [-11.68, 5.27, 15.59], [-14.33, 4.43, 16.93], [-10.01, 1.66, 16.93], [-13.35, 2.97, 17.31], [-11.0, 0.19, 17.31], [-12.52, 1.09, 18.12], [-11.82, 3.86, 18.12], [-14.25, 2.81, 19.22], [-10.09, 0.03, 19.21], [-13.4, 0.91, 19.96], [-10.9, 3.7, 20.05], [-12.45, 5.0, 20.45], [-11.87, 2.23, 20.42], [-10.2, 4.16, 21.79], [-14.08, 1.47, 21.68], [-11.7, 0.46, 23.41], [-12.22, 3.17, 23.41], [-10.72, 4.38, 23.6], [-13.3, 1.56, 23.36], [-9.85, 2.66, 24.41], [-14.06, 5.39, 23.92], [-9.59, 5.12, 6.82], [-5.01, 2.35, 6.82], [-8.66, 3.54, 7.62], [-5.95, 0.77, 7.62], [-7.41, 2.12, 7.61], [-7.2, 4.9, 7.6], [-5.38, 0.87, 9.41], [-9.22, 3.64, 9.41], [-7.02, 2.78, 10.75], [-7.58, 0.01, 10.75], [-6.05, 1.32, 11.15], [-8.55, 4.09, 11.15], [-5.22, 4.97, 11.96], [-9.38, 2.2, 11.96], [-6.95, 1.14, 13.05], [-7.65, 3.91, 13.05], [-6.13, 4.81, 13.86], [-8.48, 2.03, 13.86], [-5.14, 3.34, 14.25], [-9.46, 0.57, 14.25], [-7.79, 2.5, 15.59], [-6.82, 5.27, 15.59], [-9.46, 4.43, 16.93], [-5.14, 1.66, 16.93], [-8.48, 2.97, 17.31], [-6.13, 0.19, 17.31], [-7.65, 1.09, 18.12], [-6.95, 3.86, 18.12], [-9.39, 2.82, 19.21], [-5.24, 0.03, 19.21], [-8.54, 0.91, 19.97], [-6.04, 3.69, 20.04], [-7.59, 5.01, 20.43], [-7.04, 2.25, 20.42], [-5.4, 4.17, 21.8], [-9.31, 1.45, 21.67], [-6.97, 0.52, 23.27], [-7.5, 3.18, 23.41], [-6.08, 4.44, 23.55], [-8.65, 1.59, 23.39], [-5.12, 2.73, 24.36], [-9.25, 5.5, 24.17], [-4.73, 5.12, 6.82], [-0.14, 2.35, 6.82], [-3.79, 3.54, 7.62], [-1.09, 0.77, 7.62], [-2.54, 2.12, 7.61], [-2.33, 4.9, 7.6], [-0.51, 0.87, 9.41], [-4.36, 3.64, 9.41], [-2.15, 2.78, 10.75], [-2.72, 0.01, 10.75], [-1.18, 1.32, 11.15], [-3.68, 4.09, 11.15], [-0.35, 4.97, 11.96], [-4.52, 2.2, 11.96], [-2.08, 1.14, 13.05], [-2.79, 3.91, 13.05], [-1.26, 4.81, 13.86], [-3.61, 2.03, 13.86], [-0.28, 3.34, 14.25], [-4.59, 0.57, 14.25], [-2.92, 2.5, 15.59], [-1.95, 5.27, 15.59], [-4.59, 4.43, 16.93], [-0.28, 1.66, 16.93], [-3.61, 2.97, 17.31], [-1.26, 0.19, 17.31], [-2.79, 1.09, 18.12], [-2.08, 3.86, 18.12], [-4.53, 2.81, 19.21], [-0.35, 0.02, 19.25], [-3.67, 0.9, 19.99], [-1.19, 3.66, 20.05], [-2.77, 4.96, 20.4], [-2.17, 2.18, 20.41], [-0.64, 3.98, 21.79], [-4.49, 1.46, 21.66], [-2.37, 0.23, 23.06], [-2.53, 2.78, 23.61], [-1.42, 4.36, 23.56], [-3.97, 1.56, 23.44], [-19.44, 2.27, 24.65], [-4.6, 5.52, 24.26], [-19.33, 5.12, 6.82], [-14.74, 2.35, 6.82], [-18.4, 3.54, 7.62], [-15.69, 0.77, 7.62], [-17.14, 2.12, 7.61], [-16.94, 4.9, 7.6], [-15.12, 0.87, 9.41], [-18.96, 3.64, 9.41], [-16.76, 2.78, 10.75], [-17.32, 0.01, 10.75], [-15.79, 1.32, 11.15], [-18.29, 4.09, 11.15], [-14.96, 4.97, 11.96], [-19.12, 2.2, 11.96], [-16.69, 1.14, 13.05], [-17.39, 3.91, 13.05], [-15.86, 4.81, 13.86], [-18.21, 2.03, 13.86], [-14.88, 3.34, 14.25], [-19.2, 0.57, 14.25], [-17.52, 2.5, 15.59], [-16.55, 5.27, 15.59], [-19.2, 4.43, 16.93], [-14.88, 1.66, 16.93], [-18.21, 2.97, 17.31], [-15.86, 0.19, 17.31], [-17.39, 1.09, 18.12], [-16.69, 3.86, 18.12], [-19.11, 2.77, 19.24], [-14.95, 0.02, 19.24], [-18.29, 0.91, 20.04], [-15.79, 3.68, 20.07], [-17.31, 4.98, 20.42], [-16.74, 2.2, 20.4], [-15.23, 4.04, 21.88], [-18.81, 1.34, 21.84], [-16.76, 5.54, 23.91], [-17.03, 2.81, 23.81], [-15.47, 4.2, 23.75], [-18.23, 1.34, 23.64], [-14.53, 2.49, 24.48], [-19.27, 5.15, 24.07], [-8.82, 4.82, 43.21], [-8.81, 2.04, 43.58], [-6.86, 2.05, 41.84], [-6.87, 4.82, 41.62], [-8.82, 4.82, 39.65], [-8.82, 2.04, 39.74], [-6.87, 2.04, 37.85], [-6.87, 4.81, 37.85], [-8.82, 4.81, 35.94], [-8.82, 2.04, 35.94], [-6.87, 2.04, 34.03], [-6.87, 4.81, 34.03], [-8.82, 4.81, 32.12], [-8.82, 2.04, 32.12], [-6.87, 2.05, 30.06], [-6.91, 4.8, 30.16], [-8.91, 4.81, 28.1], [-8.84, 2.0, 28.16], [-5.9, 2.33, 26.07], [-6.82, 4.73, 26.31], [-12.71, 4.82, 43.21], [-12.71, 2.04, 43.58], [-10.76, 2.05, 41.84], [-10.76, 4.82, 41.62], [-12.71, 4.82, 39.65], [-12.72, 2.04, 39.74], [-10.77, 2.04, 37.85], [-10.77, 4.81, 37.85], [-12.72, 4.81, 35.94], [-12.72, 2.04, 35.94], [-10.77, 2.04, 34.03], [-10.77, 4.81, 34.03], [-12.72, 4.81, 32.12], [-12.72, 2.04, 32.12], [-10.79, 2.03, 30.05], [-10.76, 4.79, 30.16], [-12.91, 4.75, 28.24], [-12.75, 2.0, 28.2], [-10.5, 2.22, 26.22], [-11.14, 4.79, 26.38], [-16.61, 4.82, 43.21], [-16.6, 2.04, 43.58], [-14.65, 2.05, 41.84], [-14.66, 4.82, 41.62], [-16.61, 4.82, 39.65], [-16.61, 2.04, 39.74], [-14.66, 2.04, 37.85], [-14.66, 4.81, 37.85], [-16.61, 4.81, 35.94], [-16.61, 2.04, 35.94], [-14.66, 2.04, 34.03], [-14.66, 4.81, 34.03], [-16.61, 4.81, 32.12], [-16.61, 2.04, 32.12], [-14.65, 2.07, 30.18], [-14.6, 4.84, 30.3], [-16.61, 4.8, 28.56], [-16.53, 2.15, 28.48], [-14.84, 2.09, 26.46], [-14.97, 4.77, 26.6], [-1.03, 4.82, 43.21], [-1.02, 2.04, 43.58], [-18.54, 2.05, 41.84], [-18.55, 4.82, 41.62], [-1.03, 4.82, 39.65], [-1.03, 2.04, 39.74], [-18.56, 2.04, 37.85], [-18.56, 4.81, 37.85], [-1.03, 4.81, 35.94], [-1.03, 2.04, 35.94], [-18.56, 2.04, 34.03], [-18.56, 4.81, 34.03], [-1.03, 4.81, 32.12], [-1.03, 2.04, 32.12], [-18.53, 2.02, 30.13], [-18.57, 4.82, 30.41], [-0.89, 4.68, 28.38], [-1.05, 2.11, 28.48], [-18.26, 3.81, 24.96], [-18.39, 5.19, 26.93], [-4.92, 4.82, 43.21], [-4.92, 2.04, 43.58], [-2.97, 2.05, 41.84], [-2.97, 4.82, 41.62], [-4.93, 4.82, 39.65], [-4.93, 2.04, 39.74], [-2.98, 2.04, 37.85], [-2.98, 4.81, 37.85], [-4.93, 4.81, 35.94], [-4.93, 2.04, 35.94], [-2.98, 2.04, 34.03], [-2.98, 4.81, 34.03], [-4.93, 4.81, 32.12], [-4.93, 2.04, 32.12], [-2.95, 2.04, 30.16], [-3.03, 4.83, 30.19], [-4.99, 4.84, 28.36], [-4.89, 2.01, 28.3], [-0.7, 1.33, 26.14], [-2.3, 4.78, 26.11]], "relaxed_positions_A": [[-14.46, 5.12, 6.82], [-9.88, 2.35, 6.82], [-13.53, 3.54, 7.62], [-10.82, 0.77, 7.62], [-12.27, 2.12, 7.61], [-12.07, 4.9, 7.6], [-10.25, 0.87, 9.41], [-14.09, 3.64, 9.41], [-11.89, 2.78, 10.75], [-12.45, 0.01, 10.75], [-10.92, 1.32, 11.15], [-13.42, 4.09, 11.15], [-10.09, 4.97, 11.96], [-14.25, 2.2, 11.96], [-11.82, 1.14, 13.05], [-12.52, 3.91, 13.05], [-11.0, 4.81, 13.86], [-13.35, 2.03, 13.86], [-10.01, 3.34, 14.25], [-14.33, 0.57, 14.25], [-12.66, 2.5, 15.59], [-11.68, 5.27, 15.59], [-14.33, 4.43, 16.93], [-10.01, 1.66, 16.93], [-13.35, 2.97, 17.31], [-11.0, 0.19, 17.31], [-12.52, 1.09, 18.12], [-11.82, 3.86, 18.12], [-14.25, 2.81, 19.21], [-10.09, 0.03, 19.21], [-13.41, 0.92, 19.97], [-10.89, 3.71, 20.07], [-12.44, 5.02, 20.44], [-11.87, 2.24, 20.42], [-10.2, 4.16, 21.79], [-14.1, 1.48, 21.67], [-11.71, 0.46, 23.42], [-12.23, 3.18, 23.38], [-10.72, 4.41, 23.62], [-13.3, 1.6, 23.36], [-9.88, 2.65, 24.41], [-14.06, 5.4, 23.9], [-9.59, 5.12, 6.82], [-5.01, 2.35, 6.82], [-8.66, 3.54, 7.62], [-5.95, 0.77, 7.62], [-7.41, 2.12, 7.61], [-7.2, 4.9, 7.6], [-5.38, 0.87, 9.41], [-9.22, 3.64, 9.41], [-7.02, 2.78, 10.75], [-7.58, 0.01, 10.75], [-6.05, 1.32, 11.15], [-8.55, 4.09, 11.15], [-5.22, 4.97, 11.96], [-9.38, 2.2, 11.96], [-6.95, 1.14, 13.05], [-7.65, 3.91, 13.05], [-6.13, 4.81, 13.86], [-8.48, 2.03, 13.86], [-5.14, 3.34, 14.25], [-9.46, 0.57, 14.25], [-7.79, 2.5, 15.59], [-6.82, 5.27, 15.59], [-9.46, 4.43, 16.93], [-5.14, 1.66, 16.93], [-8.48, 2.97, 17.31], [-6.13, 0.19, 17.31], [-7.65, 1.09, 18.12], [-6.95, 3.86, 18.12], [-9.39, 2.82, 19.2], [-5.23, 0.02, 19.2], [-8.54, 0.93, 19.98], [-6.03, 3.7, 20.05], [-7.58, 5.02, 20.43], [-7.04, 2.26, 20.42], [-5.4, 4.17, 21.79], [-9.32, 1.46, 21.66], [-6.99, 0.52, 23.26], [-7.5, 3.18, 23.4], [-6.08, 4.47, 23.56], [-8.65, 1.63, 23.39], [-5.12, 2.73, 24.34], [-9.24, 5.5, 24.15], [-4.73, 5.12, 6.82], [-0.14, 2.35, 6.82], [-3.79, 3.54, 7.62], [-1.09, 0.77, 7.62], [-2.54, 2.12, 7.61], [-2.33, 4.9, 7.6], [-0.51, 0.87, 9.41], [-4.36, 3.64, 9.41], [-2.15, 2.78, 10.75], [-2.72, 0.01, 10.75], [-1.18, 1.32, 11.15], [-3.68, 4.09, 11.15], [-0.35, 4.97, 11.96], [-4.52, 2.2, 11.96], [-2.08, 1.14, 13.05], [-2.79, 3.91, 13.05], [-1.26, 4.81, 13.86], [-3.61, 2.03, 13.86], [-0.28, 3.34, 14.25], [-4.59, 0.57, 14.25], [-2.92, 2.5, 15.59], [-1.95, 5.27, 15.59], [-4.59, 4.43, 16.93], [-0.28, 1.66, 16.93], [-3.61, 2.97, 17.31], [-1.26, 0.19, 17.31], [-2.79, 1.09, 18.12], [-2.08, 3.86, 18.12], [-4.53, 2.81, 19.2], [-0.36, 0.02, 19.25], [-3.67, 0.92, 20.0], [-1.18, 3.67, 20.05], [-2.76, 4.97, 20.4], [-2.17, 2.19, 20.4], [-0.63, 3.99, 21.79], [-4.5, 1.47, 21.65], [-2.37, 0.25, 23.03], [-2.51, 2.79, 23.59], [-1.42, 4.39, 23.56], [-3.96, 1.58, 23.44], [-19.44, 2.28, 24.65], [-4.6, 5.53, 24.23], [-19.33, 5.12, 6.82], [-14.74, 2.35, 6.82], [-18.4, 3.54, 7.62], [-15.69, 0.77, 7.62], [-17.14, 2.12, 7.61], [-16.94, 4.9, 7.6], [-15.12, 0.87, 9.41], [-18.96, 3.64, 9.41], [-16.76, 2.78, 10.75], [-17.32, 0.01, 10.75], [-15.79, 1.32, 11.15], [-18.29, 4.09, 11.15], [-14.96, 4.97, 11.96], [-19.12, 2.2, 11.96], [-16.69, 1.14, 13.05], [-17.39, 3.91, 13.05], [-15.86, 4.81, 13.86], [-18.21, 2.03, 13.86], [-14.88, 3.34, 14.25], [-19.2, 0.57, 14.25], [-17.52, 2.5, 15.59], [-16.55, 5.27, 15.59], [-19.2, 4.43, 16.93], [-14.88, 1.66, 16.93], [-18.21, 2.97, 17.31], [-15.86, 0.19, 17.31], [-17.39, 1.09, 18.12], [-16.69, 3.86, 18.12], [-19.11, 2.78, 19.23], [-14.95, 0.02, 19.23], [-18.29, 0.92, 20.04], [-15.78, 3.69, 20.09], [-17.31, 4.99, 20.42], [-16.74, 2.21, 20.4], [-15.22, 4.04, 21.88], [-18.82, 1.36, 21.83], [-16.77, 5.55, 23.9], [-17.04, 2.82, 23.8], [-15.47, 4.22, 23.78], [-18.24, 1.36, 23.64], [-14.53, 2.49, 24.48], [-19.29, 5.17, 24.07], [-8.81, 4.82, 43.25], [-8.81, 2.04, 43.61], [-6.86, 2.05, 41.87], [-6.86, 4.82, 41.65], [-8.82, 4.82, 39.69], [-8.82, 2.04, 39.77], [-6.87, 2.05, 37.88], [-6.87, 4.82, 37.88], [-8.82, 4.82, 35.97], [-8.82, 2.05, 35.97], [-6.87, 2.05, 34.06], [-6.87, 4.82, 34.06], [-8.82, 4.82, 32.15], [-8.82, 2.05, 32.15], [-6.85, 2.04, 30.15], [-6.92, 4.81, 30.15], [-8.89, 4.8, 28.23], [-8.83, 2.01, 28.14], [-5.86, 2.36, 26.09], [-6.81, 4.76, 26.29], [-12.71, 4.82, 43.25], [-12.7, 2.04, 43.61], [-10.75, 2.05, 41.87], [-10.76, 4.82, 41.65], [-12.71, 4.82, 39.69], [-12.71, 2.04, 39.77], [-10.76, 2.05, 37.88], [-10.76, 4.82, 37.88], [-12.71, 4.82, 35.97], [-12.71, 2.05, 35.97], [-10.76, 2.05, 34.06], [-10.76, 4.82, 34.06], [-12.71, 4.82, 32.15], [-12.71, 2.05, 32.15], [-10.78, 2.03, 30.14], [-10.77, 4.8, 30.14], [-12.89, 4.75, 28.31], [-12.73, 2.01, 28.14], [-10.53, 2.23, 26.28], [-11.14, 4.79, 26.36], [-16.6, 4.82, 43.25], [-16.6, 2.04, 43.61], [-14.65, 2.05, 41.87], [-14.65, 4.82, 41.65], [-16.6, 4.82, 39.69], [-16.61, 2.04, 39.77], [-14.66, 2.05, 37.88], [-14.66, 4.82, 37.88], [-16.6, 4.82, 35.97], [-16.6, 2.05, 35.97], [-14.66, 2.05, 34.06], [-14.66, 4.82, 34.06], [-16.6, 4.82, 32.15], [-16.6, 2.05, 32.15], [-14.68, 2.07, 30.26], [-14.6, 4.84, 30.3], [-16.63, 4.81, 28.6], [-16.52, 2.14, 28.49], [-14.84, 2.09, 26.5], [-14.99, 4.77, 26.58], [-1.02, 4.82, 43.25], [-1.02, 2.04, 43.61], [-18.54, 2.05, 41.87], [-18.55, 4.82, 41.65], [-1.03, 4.82, 39.69], [-1.03, 2.04, 39.77], [-18.55, 2.05, 37.88], [-18.55, 4.82, 37.88], [-1.03, 4.82, 35.97], [-1.03, 2.05, 35.97], [-18.55, 2.05, 34.06], [-18.55, 4.82, 34.06], [-1.03, 4.82, 32.15], [-1.03, 2.05, 32.15], [-18.53, 2.03, 30.2], [-18.55, 4.83, 30.42], [-0.88, 4.7, 28.46], [-1.03, 2.12, 28.49], [-18.28, 3.83, 24.97], [-18.4, 5.2, 26.91], [-4.92, 4.82, 43.25], [-4.91, 2.04, 43.61], [-2.96, 2.05, 41.87], [-2.97, 4.82, 41.65], [-4.92, 4.82, 39.69], [-4.92, 2.04, 39.77], [-2.97, 2.05, 37.88], [-2.97, 4.82, 37.88], [-4.92, 4.82, 35.97], [-4.92, 2.05, 35.97], [-2.97, 2.05, 34.06], [-2.97, 4.82, 34.06], [-4.92, 4.82, 32.15], [-4.92, 2.05, 32.15], [-2.93, 2.05, 30.23], [-3.02, 4.83, 30.19], [-4.95, 4.84, 28.41], [-4.87, 2.02, 28.29], [-0.68, 1.34, 26.17], [-2.32, 4.78, 26.09]], "largest_force_eV_per_A": 0.05}, "notes_on_the_results": {"warnings": ["Alone, the slab of Nb₂O₅ has states deep in its gap, as a face that isn't fully reconstructed does. Its bare levels, the dipole and the work may therefore be far from a real surface's, and so may the line-up where the crystals hardly bond.", "The joined cell has rearranged, moving an atom of Li in LiBr by 2.4 Å, and another search could end elsewhere.", "The crystals have begun to react or mix, and the values include that. These atoms have lost at least half of their shortest bonds to their own crystal, and are bonded to the other: 1 O of Nb₂O₅ (from Nb to Li) and 1 Li of LiBr (from Br to O).", "Alone, the slab of Nb₂O₅ has rearranged, moving an atom of O by 1.3 Å. Its bare levels are that slab's, and the work is measured against it."]}, "run_times": ["structure search with the learned potential PET-MAD and D3 (268 atoms): 619 s on 16 vCPUs (AMD EPYC).", "r²SCAN+rVV10 potentials and edges of a bulk crystal in our DFT code, 2 runs (2 to 14 atoms): 5 to 8 s each on 16 vCPUs (AMD EPYC, Intel Xeon).", "HSE06 band edges of a bulk crystal in our DFT code, 2 runs (2 to 14 atoms): 5 to 19 s each on 16 vCPUs (AMD EPYC, Intel Xeon).", "r²SCAN+rVV10 relaxation of a slab in our DFT code, 3 runs (100 to 268 atoms): 98 to 2,038 s each on 16 vCPUs (Intel Xeon).", "r²SCAN+rVV10 single point of a slab in our DFT code, 3 runs (100 to 268 atoms): 60 to 587 s each on 16 vCPUs (AMD EPYC, Intel Xeon)."]}